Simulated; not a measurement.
{"formula": "La5ZnSn2", "space_group": "I4/mcm", "property": "plasma frequency and Fermi velocity", "method": {"name": "r²SCAN", "program": "The DFT code and BoltzTraP2 26.3.1", "known_error": "In our tests on 28 metals, its plasma frequencies missed the measured ones by 13% in the median and were mostly too high, most of all in the magnets Fe and FeSn, at 1.7 and 2.6 times the measured."}, "notes": ["BoltzTraP2 interpolated the bands from 1992 irreducible k-points. The sums over the Fermi surface are at 300 K, without spin–orbit coupling. The plasma frequency is Drude's, unscreened. All electrons are taken to have one mean free path λ, which isn't calculated. Correlations that make electrons heavier are left out.", "These are the figures of the magnetic order that is given, and can change much with that order."], "caution": "The crystal's structure or ground state is in some doubt; see the notes after the results.", "structure": {"cell": {"a": 8.739, "c": 13.204}, "sites": [["La", "4c", 0, 0, 0], ["La", "16l", 0.1681, 0.6681, 0.1566], ["Zn", "4a", 0, 0, 0.25], ["Sn", "8h", 0.3687, 0.8687, 0]], "relaxed_in": "r²SCAN", "starting_structure": "a guess, made by putting other elements into a known structure and scaling its cell"}, "values": {"plasma_frequency_eV": 1.93, "rms_fermi_velocity_1e5_m_per_s": 2.28, "resistivity_times_mean_free_path_1e-16_ohm_m2": 32.8, "lowest_plasma_frequency_eV": 1.73, "highest_plasma_frequency_eV": 2.28, "resistivity_times_mean_free_path_along_best_axis_1e-16_ohm_m2": 27.7, "resistivity_times_mean_free_path_along_worst_axis_1e-16_ohm_m2": 36.1, "spin_polarisation_of_current_percent": 2}, "ground_state": {"method": "r²SCAN", "program": "dft", "energy_above_hull_meV_per_atom": 83, "magnetic_order": "ferromagnetic", "kind_of_order_is_decided_in_this_method": false}, "notes_on_the_results": {"notes": ["The plasma frequency is 1.73 eV in the ab plane and 2.28 along c, with a root mean square of 1.93.", "The resistivity times λ is 36.1 × 10⁻¹⁶ Ω m² in the ab plane and 27.7 along c, with a harmonic mean of 32.8.", "The mean plasma frequency is 1.38 eV for the majority spin and 1.35 eV for the minority spin, which add in squares. In these sums the two spins have 0.53 and 0.34 states per eV and atom, with root-mean-square velocities of 2.08 and 2.56 × 10⁵ m/s. With one relaxation time, the current's spin polarisation is 2%, in favour of the majority spin.", "The remaining notes are on the crystal's structure and ground state.", "The crystal's relaxation moved far from the starting structure.", "The magnetic order is undecided, since a rougher run with opposed spins, which are slight within the atomic spheres, ended near or below parallel spins and wasn't followed up. DFT often gives a metal weak moments that the real one lacks, so this one's may not be real."]}, "run_times": {"this_property": ["r²SCAN single point with band energies, 14 runs (16 atoms, 200 k-points, spin-polarised): from 31 s (bands at 22 k-points) to 5.3 min (bands at 664 k-points) on 16 vCPUs, summing to 34 min.", "BoltzTraP2, band interpolation and Boltzmann transport, 6 runs (16 atoms): from 4 s (22 bands, 22 irreducible k-points) to 40 s (23 bands, 1,992 irreducible k-points) on 4 vCPUs (AMD EPYC), summing to 70 s.", "Together these used 9.2 vCPU-hours."]}}